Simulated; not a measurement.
{"series": "Clusters of 6 atoms on Ru(0001), with a full layer of H in fcc hollows", "what_changes": "the metal", "about": "These values are gathered from the members' own records, and the series may have further members that aren't given here. A pair of members is compared in the methods that have both. The methods disagree on it if two put it in opposite orders, each by more than any stated margin, and it's otherwise too close to tell if one is within that margin. Signs are counted likewise. A percentage is null where the mean size is within the margin. Agreement between methods doesn't show that they're right.", "quantities": [{"quantity": "heaped less flat, for the whole cluster (positive if flat is lower), in eV", "methods_and_checks": ["Slab DFT in our DFT code, on the lowest flat and heaped clusters that a search with learned potentials and DFT found. Each semilocal method relaxed those, and any hybrid's or VASP's values are single points. A positive binding is a gain. One that breaks or much stretches a bond of the slab counts as reacted, and is used only where no other was found, or where most clusters react. A cluster is heaped if an atom sits on top of others, or stands over 1.2 Å above one and clearly further from the slab, so an upright one counts. Any other is called flat, and can be tilted, puckered or even three-dimensional. Either may be a saddle. This method missed our own marks against measurements. In r²SCAN+rVV10, dimers' binding on metals had a median error of 47% (0.09 eV; always guessing the measured median gives 34%), too strong in 6 of 14, with the right sign in 10 of 11 changes over 0.1 eV. Lone atoms' binding, nearly all on metals, had a median error of 26% (0.53 eV; always guessing the measured median gives 15%), too strong in 21 of 26, with the right sign in 48 of 62 changes over 0.1 eV. Whether the flat cluster of six is the lower gave the observed wetting in 50 of 59 pairs, and wrongly said 'wets' in 9 and 'does not wet' in 0, while guessing that metals alone are wetted gets 50. No nitride, silica or passivated face was among these. The search can miss a form's lowest cluster, and the slab, its mesh or a sheet's cell can be too small. A search of twice the effort from another seed, on 25 random pairs whose surface mostly stays intact, ended over 0.1 eV lower for 8 of 129 structures and as much higher for 1 (by at most 1.2 eV, or 11% of that one's binding against free atoms). It found 6 forms that the first hadn't, and missed 3. With a denser mesh (and a metal one layer thicker) or a wider sheet, the binding per atom of 12 clusters of four against free atoms moved by at most 0.09 eV (2%). Heaped less flat moved by at most 0.11 eV (10% of its mean size), but for one case whose new search missed the lowest heap, by 2.0 eV."], "members": [{"member": "Ag", "r²SCAN+rVV10": -0.1, "RPBE": -0.37, "PBEsol": -0.15}, {"member": "Al", "note": "A reacted structure lies 0.9 eV lower in r²SCAN+rVV10. Its own record lists doubts.", "r²SCAN+rVV10": 0.44, "RPBE": 0.0, "PBEsol": 0.67}, {"member": "Au", "note": "A reacted structure lies 0.5 eV lower in r²SCAN+rVV10. Its own record lists doubts.", "r²SCAN+rVV10": -0.11, "RPBE": -0.23, "PBEsol": 0.06}, {"member": "Cu", "note": "Its own record lists doubts.", "r²SCAN+rVV10": 0.05, "RPBE": -0.18, "PBEsol": 0.08}, {"member": "In", "note": "Its own record lists doubts.", "r²SCAN+rVV10": 0.33, "RPBE": 0.19, "PBEsol": 0.26}, {"member": "Mg", "r²SCAN+rVV10": 0.3, "RPBE": 0.22}, {"member": "Mn", "note": "A reacted structure lies 1.9 eV lower in r²SCAN+rVV10. Its own record lists doubts.", "r²SCAN+rVV10": 0.61, "RPBE": 0.04, "PBEsol": 0.09}, {"member": "Nb", "note": "A reacted structure lies 6.7 eV lower in r²SCAN+rVV10. Its own record lists doubts.", "r²SCAN+rVV10": 0.62}, {"member": "Sn", "note": "A reacted structure lies 0.6 eV lower in r²SCAN+rVV10. Its own record lists doubts.", "r²SCAN+rVV10": 0.64, "RPBE": 0.29, "PBEsol": 0.77}, {"member": "Zn", "note": "Its own record lists doubts.", "r²SCAN+rVV10": 0.28, "RPBE": 0.06, "PBEsol": 0.43}], "agreement": {"margin": 0.05, "all methods": {"on_each_member's_sign": {"agree": 5, "disagree": 2, "too_close_to_tell": 2}, "on_each_pair's_order": {"agree": 21, "disagree": 8, "too_close_to_tell": 7}}, "RPBE against r²SCAN+rVV10": {"on_each_member's_sign": {"agree": 6, "disagree": 0, "too_close_to_tell": 3}, "on_each_pair's_order": {"agree": 23, "disagree": 5, "too_close_to_tell": 8}, "mean_difference": -0.269, "mean_absolute_difference_as_percent_of_the_mean_size": 84.6, "mean_absolute_difference_in_changes_between_members_as_percent_of_their_mean_size": 56.9}, "PBEsol against r²SCAN+rVV10": {"on_each_member's_sign": {"agree": 6, "disagree": 1, "too_close_to_tell": 1}, "on_each_pair's_order": {"agree": 19, "disagree": 3, "too_close_to_tell": 6}, "mean_difference": 0.00875, "mean_absolute_difference_as_percent_of_the_mean_size": 52.7, "mean_absolute_difference_in_changes_between_members_as_percent_of_their_mean_size": 71.4}}}, {"quantity": "binding per atom, against lone adatoms, in eV", "methods_and_checks": ["Slab DFT in our DFT code, on the lowest flat and heaped clusters that a search with learned potentials and DFT found. Each semilocal method relaxed those, and any hybrid's or VASP's values are single points. A positive binding is a gain. One that breaks or much stretches a bond of the slab counts as reacted, and is used only where no other was found, or where most clusters react. A cluster is heaped if an atom sits on top of others, or stands over 1.2 Å above one and clearly further from the slab, so an upright one counts. Any other is called flat, and can be tilted, puckered or even three-dimensional. Either may be a saddle. This method missed our own marks against measurements. In r²SCAN+rVV10, dimers' binding on metals had a median error of 47% (0.09 eV; always guessing the measured median gives 34%), too strong in 6 of 14, with the right sign in 10 of 11 changes over 0.1 eV. Lone atoms' binding, nearly all on metals, had a median error of 26% (0.53 eV; always guessing the measured median gives 15%), too strong in 21 of 26, with the right sign in 48 of 62 changes over 0.1 eV. Whether the flat cluster of six is the lower gave the observed wetting in 50 of 59 pairs, and wrongly said 'wets' in 9 and 'does not wet' in 0, while guessing that metals alone are wetted gets 50. No nitride, silica or passivated face was among these. The search can miss a form's lowest cluster, and the slab, its mesh or a sheet's cell can be too small. A search of twice the effort from another seed, on 25 random pairs whose surface mostly stays intact, ended over 0.1 eV lower for 8 of 129 structures and as much higher for 1 (by at most 1.2 eV, or 11% of that one's binding against free atoms). It found 6 forms that the first hadn't, and missed 3. With a denser mesh (and a metal one layer thicker) or a wider sheet, the binding per atom of 12 clusters of four against free atoms moved by at most 0.09 eV (2%). Heaped less flat moved by at most 0.11 eV (10% of its mean size), but for one case whose new search missed the lowest heap, by 2.0 eV."], "members": [{"member": "Ag", "r²SCAN+rVV10": 0.42, "RPBE": 0.33, "PBEsol": 0.42}, {"member": "Al", "note": "A reacted structure lies 0.9 eV lower in r²SCAN+rVV10. Its own record lists doubts.", "r²SCAN+rVV10": 0.56, "RPBE": 0.52, "PBEsol": 0.58}, {"member": "Au", "note": "A reacted structure lies 0.5 eV lower in r²SCAN+rVV10. Its own record lists doubts.", "r²SCAN+rVV10": 0.69, "RPBE": 0.5, "PBEsol": 0.66}, {"member": "Cu", "note": "Its own record lists doubts.", "r²SCAN+rVV10": 0.5, "RPBE": 0.46, "PBEsol": 0.5}, {"member": "In", "note": "Its own record lists doubts.", "r²SCAN+rVV10": 0.05, "RPBE": -0.09, "PBEsol": 0.07}, {"member": "Mg", "r²SCAN+rVV10": 0.22, "RPBE": 0.28, "PBEsol": 0.21}, {"member": "Mn", "note": "A reacted structure lies 1.9 eV lower in r²SCAN+rVV10. Its own record lists doubts.", "r²SCAN+rVV10": 0.4, "RPBE": 0.43, "PBEsol": 0.51}, {"member": "Nb", "note": "A reacted structure lies 6.7 eV lower in r²SCAN+rVV10. Its own record lists doubts.", "r²SCAN+rVV10": 0.28, "PBEsol": 0.35}, {"member": "Sn", "note": "The lone adatom has pushed an H beneath the metal's top layer. So a binding against lone adatoms counts that gain for every one of them, and doesn't say how atoms bind when they meet on the intact surface. A reacted structure lies 0.6 eV lower in r²SCAN+rVV10. Its own record lists doubts.", "r²SCAN+rVV10": -0.14, "RPBE": -0.17, "PBEsol": -0.11}, {"member": "Zn", "note": "Its own record lists doubts.", "r²SCAN+rVV10": 0.57, "PBEsol": 0.54}], "agreement": {"margin": 0.04, "all methods": {"on_each_member's_sign": {"agree": 9, "disagree": 1}, "on_each_pair's_order": {"agree": 38, "disagree": 0, "too_close_to_tell": 7}}, "PBEsol against r²SCAN+rVV10": {"on_each_member's_sign": {"agree": 10, "disagree": 0}, "on_each_pair's_order": {"agree": 40, "disagree": 0, "too_close_to_tell": 5}, "mean_difference": 0.018, "mean_absolute_difference_as_percent_of_the_mean_size": 8.4, "mean_absolute_difference_in_changes_between_members_as_percent_of_their_mean_size": 16.6}, "RPBE against r²SCAN+rVV10": {"on_each_member's_sign": {"agree": 7, "disagree": 1}, "on_each_pair's_order": {"agree": 24, "disagree": 0, "too_close_to_tell": 4}, "mean_difference": -0.055, "mean_absolute_difference_as_percent_of_the_mean_size": 20.8, "mean_absolute_difference_in_changes_between_members_as_percent_of_their_mean_size": 30.2}}}, {"quantity": "energy per atom over the bulk metal, in eV", "methods_and_checks": ["Slab DFT in our DFT code, on the lowest flat and heaped clusters that a search with learned potentials and DFT found. Each semilocal method relaxed those, and any hybrid's or VASP's values are single points. A positive binding is a gain. One that breaks or much stretches a bond of the slab counts as reacted, and is used only where no other was found, or where most clusters react. A cluster is heaped if an atom sits on top of others, or stands over 1.2 Å above one and clearly further from the slab, so an upright one counts. Any other is called flat, and can be tilted, puckered or even three-dimensional. Either may be a saddle. This method missed our own marks against measurements. In r²SCAN+rVV10, dimers' binding on metals had a median error of 47% (0.09 eV; always guessing the measured median gives 34%), too strong in 6 of 14, with the right sign in 10 of 11 changes over 0.1 eV. Lone atoms' binding, nearly all on metals, had a median error of 26% (0.53 eV; always guessing the measured median gives 15%), too strong in 21 of 26, with the right sign in 48 of 62 changes over 0.1 eV. Whether the flat cluster of six is the lower gave the observed wetting in 50 of 59 pairs, and wrongly said 'wets' in 9 and 'does not wet' in 0, while guessing that metals alone are wetted gets 50. No nitride, silica or passivated face was among these. The search can miss a form's lowest cluster, and the slab, its mesh or a sheet's cell can be too small. A search of twice the effort from another seed, on 25 random pairs whose surface mostly stays intact, ended over 0.1 eV lower for 8 of 129 structures and as much higher for 1 (by at most 1.2 eV, or 11% of that one's binding against free atoms). It found 6 forms that the first hadn't, and missed 3. With a denser mesh (and a metal one layer thicker) or a wider sheet, the binding per atom of 12 clusters of four against free atoms moved by at most 0.09 eV (2%). Heaped less flat moved by at most 0.11 eV (10% of its mean size), but for one case whose new search missed the lowest heap, by 2.0 eV."], "members": [{"member": "Ag", "r²SCAN+rVV10": 0.76, "RPBE": 0.57, "PBEsol": 0.7}, {"member": "Al", "note": "A reacted structure lies 0.9 eV lower in r²SCAN+rVV10. Its own record lists doubts.", "r²SCAN+rVV10": 0.17, "RPBE": 0.3, "PBEsol": 0.13}, {"member": "Au", "note": "A reacted structure lies 0.5 eV lower in r²SCAN+rVV10. Its own record lists doubts.", "r²SCAN+rVV10": 0.9, "RPBE": 0.68, "PBEsol": 0.8}, {"member": "Cu", "note": "Its own record lists doubts.", "r²SCAN+rVV10": 0.82, "RPBE": 0.7, "PBEsol": 0.76}, {"member": "Mg", "r²SCAN+rVV10": -0.04, "RPBE": 0.16, "PBEsol": -0.03}, {"member": "Nb", "note": "A reacted structure lies 6.7 eV lower in r²SCAN+rVV10. Its own record lists doubts.", "r²SCAN+rVV10": 1.27, "PBEsol": 1.26}, {"member": "Zn", "note": "Its own record lists doubts.", "r²SCAN+rVV10": 0.41, "RPBE": 0.41, "PBEsol": 0.36}], "agreement": {"margin": 0.04, "all methods": {"on_each_member's_sign": {"agree": 6, "disagree": 0, "too_close_to_tell": 1}, "on_each_pair's_order": {"agree": 20, "disagree": 0, "too_close_to_tell": 1}}, "PBEsol against r²SCAN+rVV10": {"on_each_member's_sign": {"agree": 6, "disagree": 0, "too_close_to_tell": 1}, "on_each_pair's_order": {"agree": 20, "disagree": 0, "too_close_to_tell": 1}, "mean_difference": -0.0443, "mean_absolute_difference_as_percent_of_the_mean_size": 7.6, "mean_absolute_difference_in_changes_between_members_as_percent_of_their_mean_size": 7.8}, "RPBE against r²SCAN+rVV10": {"on_each_member's_sign": {"agree": 5, "disagree": 0, "too_close_to_tell": 1}, "on_each_pair's_order": {"agree": 14, "disagree": 0, "too_close_to_tell": 1}, "mean_difference": -0.0333, "mean_absolute_difference_as_percent_of_the_mean_size": 27.7, "mean_absolute_difference_in_changes_between_members_as_percent_of_their_mean_size": 45.4}}}]}